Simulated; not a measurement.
{"title": "Diffusion of He through TiAl₃, as an interstitial", "series": ["He in intermetallic compounds, between the sites", "Light impurities in TiAl₃, between the sites"], "method": "Plane-wave PAW DFT in VASP 6.6.1, in a neutral periodic cell of the ideal crystal, of fixed size, with no spin–orbit coupling. The supercells have no spin, though PBEsol tested the guest's main structures for a moment. The learned potentials PET-MAD-S 1.6 and PET-OMAD-S 1.0 proposed structures and shaped the optimiser's steps, and give none of the values. r²SCAN relaxed them with quicker settings: a coarse 2×2×2 k-mesh, a smearing of 0.2 eV, a cutoff of 400 eV, and softer PAW datasets, some with fewer semicore shells. Those also gave the guest's force constants, by central differences with the host held still. Its final energies are single points at 500 eV, with the recommended or harder datasets, on a 5×5×4 mesh in the coarse mesh's density (Harris's energy), extrapolated from a smearing of 0.1 eV to none. For those each structure was given any symmetry that it had within 0.1 Å, and stretched to those datasets' lattice, which was relaxed at 800 eV. r²SCAN+rVV10, PBEsol and RPBE gave single points at those structures on the coarse mesh, stretched to each one's own lattice (for r²SCAN+rVV10 only to first order, by the pressure), and take r²SCAN's correction for the mesh and its force constants. Each relaxed its own gases and elements.", "search": "Between them the potentials found 14 forms and tried 67 paths. r²SCAN's runs on those that could matter numbered 15 for single points, 3 for relaxations and 10 for searches for saddles. Each new saddle that converged was followed down to its ends. Twenty random cases were searched again, harder and from another seed but with the same potentials. They gave no path that was over 0.02 eV (1%) lower. The guest may push out a host atom that stays near, but the crystal has no other defect. In a real film, grain boundaries are often much faster than the lattice.", "definitions": "A migration barrier is the highest saddle of the lowest path found on which the guest can travel without end in those directions, over its lowest form. Directions are on the conventional cell's three axes. The diffusivity is a lone interstitial's, from harmonic transition-state theory for each hop found, summed over the crystal's network of them. It counts only the guest's own vibrations, and leaves out the host's, tunnelling, recrossing, expansion, melting and changes of phase. The theory fails where a barrier is under a few kT, and an error of 0.1 eV is 0.75 decades at 400 °C. The activation energy and D₀ are those of the tangent to ln D against 1/kT. The permeability is the interstitials' steady flux times a film's thickness, with 1 bar of each named gas on one side and no guest on the other. It assumes a dilute solution, surfaces in equilibrium with the gases, and that no compound of the guest forms, so under a reactive gas it's only a coefficient, to be scaled down to the guest's real activity. A relaxation volume is the defect's swelling of the crystal at a fixed shape: the rise in the cell's pressure times its volume, over the bulk modulus for an even scaling of the perfect crystal. A free crystal's can differ much where the crystal is anisotropic or its atoms shift under pressure, and a small one even in sign. The strain energy is roughly what the even swelling would release, and hasn't been taken off.", "known_errors": "We found no sound measurement for this sort of guest and host, so these values are unchecked. In tests, a still finer mesh moved barriers by up to 0.04 eV (3%) in eight cases, harder datasets at 600 eV by up to 0.01 eV (1%) in six, and a self-consistent density by as much in five. The fine mesh's own correction can be 0.2 eV (about 10%), so the path that the coarse one chose may not be quite the lowest. The cell's size wasn't tested. Relaxation volumes come from the coarse mesh, and were up to 12% off for five interstitials, and probably about 20% for copper's vacancy, though one doubtful test gave 50%. A hop that seemed to lie well under the highest had only one single point, which can miss its top.", "host": {"name": "TiAl₃", "structure": "TiAl₃ type", "space_group": "I4/mmm (139)", "r²SCAN lattice constants, Å": [3.824, 3.824, 8.559], "r²SCAN bulk modulus, under a uniform stretch with no relaxation, GPa": 115, "supercell": "108 sites, about 11 Å or more from their images", "formation energy, eV per atom": {"r²SCAN": -0.44, "r²SCAN+rVV10": -0.44, "PBEsol": -0.4, "RPBE": -0.39}, "r²SCAN mean Bader charges, e": {"Ti": 0.91, "Al": -0.31}}, "traps": "In r²SCAN, the Al vacancy binds this guest by 2.57 eV. In r²SCAN, the Ti vacancy binds this guest by 2.52 eV. With vacancies in equilibrium, r²SCAN has at most about 10^-1 of the guests as interstitials at 400 °C. So a measured diffusivity would be that much lower, unless the guest moves faster with vacancies, which wasn't calculated. Such traps lower the effective diffusivity, but not the steady permeation by interstitials.", "values": {"migration barrier within the (0 0 1) plane, eV": {"static": {"r²SCAN": 0.73, "r²SCAN+rVV10": 0.74, "PBEsol": 0.76, "RPBE": 0.63}, "with zero-point energies": {"r²SCAN": 0.68, "r²SCAN+rVV10": 0.69, "PBEsol": 0.72, "RPBE": 0.58}}, "migration barrier in all three dimensions, eV": {"static": {"r²SCAN": 0.96, "r²SCAN+rVV10": 0.96, "PBEsol": 0.89, "RPBE": 0.88}, "with zero-point energies": {"r²SCAN": 0.9, "r²SCAN+rVV10": 0.9, "PBEsol": 0.83, "RPBE": 0.85}}, "agreement": "r²SCAN, r²SCAN+rVV10, PBEsol and RPBE put the lowest static barrier from 0.63 to 0.76 eV, a spread of 18% of r²SCAN's value.", "diffusivity in the fastest direction": {"direction, in r²SCAN at 400 °C": "within the (0 0 1) plane", "log₁₀ D, with D in m²/s": {"100 °C": {"r²SCAN": -14.7, "r²SCAN+rVV10": -14.8, "PBEsol": -15.2, "RPBE": -13.7}, "400 °C": {"r²SCAN": -10.4, "r²SCAN+rVV10": -10.4, "PBEsol": -10.7, "RPBE": -9.9}, "800 °C": {"r²SCAN": -8.3, "r²SCAN+rVV10": -8.4, "PBEsol": -8.5, "RPBE": -8.1}}, "activation energy at 400 °C, eV": {"r²SCAN": 0.73, "r²SCAN+rVV10": 0.73, "PBEsol": 0.76, "RPBE": 0.65}, "log₁₀ D₀ at 400 °C, with D₀ in m²/s": {"r²SCAN": -4.9, "r²SCAN+rVV10": -4.9, "PBEsol": -4.9, "RPBE": -5.1}}, "diffusivity in the slowest direction": {"direction, in r²SCAN at 400 °C": "along [0 0 1]", "log₁₀ D, with D in m²/s": {"100 °C": {"r²SCAN": -17.8, "r²SCAN+rVV10": -17.8, "PBEsol": -16.8, "RPBE": -16.7}, "400 °C": {"r²SCAN": -12.1, "r²SCAN+rVV10": -12.1, "PBEsol": -11.5, "RPBE": -11.5}, "800 °C": {"r²SCAN": -9.4, "r²SCAN+rVV10": -9.4, "PBEsol": -9.1, "RPBE": -9.0}}, "activation energy at 400 °C, eV": {"r²SCAN": 0.96, "r²SCAN+rVV10": 0.96, "PBEsol": 0.88, "RPBE": 0.88}, "log₁₀ D₀ at 400 °C, with D₀ in m²/s": {"r²SCAN": -4.9, "r²SCAN+rVV10": -4.9, "PBEsol": -5.0, "RPBE": -4.9}}, "log₁₀ of the permeability in the fastest direction, in atoms m⁻¹ s⁻¹": {"under He": {"100 °C": {"r²SCAN": -40.5, "r²SCAN+rVV10": -40.4, "PBEsol": -36.8, "RPBE": -39.3}, "400 °C": {"r²SCAN": -14.8, "r²SCAN+rVV10": -14.7, "PBEsol": -12.7, "RPBE": -14.2}, "800 °C": {"r²SCAN": -2.8, "r²SCAN+rVV10": -2.8, "PBEsol": -1.5, "RPBE": -2.5}}}}, "the lowest form, in r²SCAN": {"form": "The guest lies 1.65 Å from the nearest site, which is one of Ti.", "guest's nearest atoms' distances, Å": {"Ti": [1.74], "Al": [2.2, 2.2, 2.2, 2.2]}, "guest's Bader charge, e": -0.24, "guest's Bader volume, Å³": 4.7, "quanta of the guest's vibrations, meV": [56, 56, 106], "relaxation volume, Å³": 7.3, "strain energy of the fixed cell, eV": 0.01, "atoms around the guest (x y z from it, Å)": "Ti 0.00 0.00 -1.74; Al 0.00 -2.13 0.55; Al 2.13 0.00 0.55; Al -2.13 0.00 0.55; Al 0.00 2.13 0.55; Al 0.00 0.00 2.65; Al 1.91 -1.91 -1.63; Al -1.91 -1.91 -1.63; Al 1.91 1.91 -1.63; Al -1.91 1.91 -1.63"}, "the highest saddle for travel within the (0 0 1) plane, in r²SCAN": {"on a hop in which": "the guest moves 2.73 Å", "form": "The guest lies 1.25 Å from the nearest site, which is one of Al.", "guest's nearest atoms' distances, Å": {"Al": [1.81, 2.09, 2.09]}, "guest's Bader charge, e": -0.25, "guest's Bader volume, Å³": 4.9, "quanta of the guest's vibrations across the path, meV": [56, 66], "relaxation volume, Å³": 9.2, "strain energy of the fixed cell, eV": 0.02, "atoms around the guest (x y z from it, Å)": "Al -0.53 0.53 -1.65; Al -0.51 -1.62 1.21; Al 1.62 0.51 1.21; Ti 1.48 -1.48 -1.11; Al -2.35 0.42 1.05; Al -0.42 2.35 1.05; Ti -2.37 -1.47 -1.10; Ti 1.47 2.37 -1.10; Ti -0.44 0.44 3.18"}, "the highest saddle for travel in all three dimensions, in r²SCAN": {"on a hop in which": "the guest moves 3.31 Å", "form": "The guest lies 1.78 Å from the nearest site, which is one of Al.", "guest's nearest atoms' distances, Å": {"Ti": [1.9, 1.9], "Al": [2.06, 2.24, 2.35, 2.35]}, "guest's Bader charge, e": -0.26, "guest's Bader volume, Å³": 4.6, "quanta of the guest's vibrations across the path, meV": [48, 51], "relaxation volume, Å³": 7.2, "strain energy of the fixed cell, eV": 0.01, "atoms around the guest (x y z from it, Å)": "Ti 1.90 -0.13 0.00; Ti -1.90 -0.13 0.00; Al 0.00 2.06 0.00; Al 0.00 -2.24 0.00; Al 0.00 -0.15 -2.34; Al 0.00 -0.15 2.34; Al 1.88 1.78 -2.14; Al -1.88 1.78 -2.14; Al -1.88 1.78 2.14; Al 1.88 1.78 2.14"}, "path": {"about": "These hops can be repeated without end, with any steps between forms that differ by under 0.35 Å, which are taken to have no barrier and aren't listed. Energies here are r²SCAN's with the quicker settings, which can be 0.1 eV or more off, over form A, which is the lowest. A form with no energy wasn't fully relaxed in DFT, and its shape may be a learned potential's.", "forms": {"A": {"energy, eV": 0.0, "form": "The guest lies 1.65 Å from the nearest site, which is one of Ti.", "guest's nearest atoms' distances, Å": {"Ti": [1.74], "Al": [2.2, 2.2, 2.2, 2.2]}}, "B": {"energy, eV": 0.5, "form": "The guest lies 1.3 Å from the nearest site, which is one of Al.", "guest's nearest atoms' distances, Å": {"Al": [1.77, 2.19, 2.19, 2.19, 2.19]}}}, "hops": [{"from": "A", "to": "B", "in which": "the guest moves 2.73 Å", "top, eV": 0.69}, {"from": "B", "to": "A", "in which": "the guest moves 2.73 Å", "top, eV": 0.69}]}, "run_times": ["a perfect crystal, relaxed in r²SCAN in VASP, 4 runs (1 to 4 atoms): 50 to 917 s each on 32 vCPUs (AMD EPYC, Intel Xeon).", "a perfect crystal, relaxed in PBEsol in VASP, 3 runs (1 to 4 atoms): 27 to 326 s each on 32 vCPUs (AMD EPYC).", "a perfect crystal, relaxed in RPBE in VASP, 3 runs (1 to 4 atoms): 27 to 406 s each on 32 vCPUs (AMD EPYC).", "a perfect crystal, relaxed in r²SCAN+rVV10 in VASP, 3 runs (1 to 4 atoms): 52 to 873 s each on 32 vCPUs (AMD EPYC).", "a reference gas, relaxed in r²SCAN in VASP, with its vibrations (1 atoms): 48 s on 16 vCPUs (AMD EPYC).", "a reference gas, relaxed in PBEsol in VASP, with its vibrations (1 atoms): 33 s on 16 vCPUs (AMD EPYC).", "a reference gas, relaxed in RPBE in VASP, with its vibrations (1 atoms): 43 s on 16 vCPUs (AMD EPYC).", "a reference gas, relaxed in r²SCAN+rVV10 in VASP, with its vibrations (1 atoms): 65 s on 16 vCPUs (AMD EPYC).", "single points in r²SCAN and r²SCAN+rVV10 in VASP, with Bader charges by critic2, and r²SCAN's levels on the fine mesh, 8 runs (108 to 109 atoms): 2,995 to 4,946 s each on 32 vCPUs (AMD EPYC, Intel Xeon).", "a PBEsol single point in VASP, on the coarse mesh, 8 runs (108 to 109 atoms): 360 to 827 s each on 16 vCPUs (AMD EPYC, Intel Xeon).", "a RPBE single point in VASP, on the coarse mesh, 8 runs (108 to 109 atoms): 637 to 962 s each on 16 vCPUs (AMD EPYC, Intel Xeon).", "a search for forms and paths with the learned potential PET-MAD-S 1.6, which only proposes structures (109 atoms): 613 s on 8 vCPUs (AMD EPYC).", "a search for forms and paths with the learned potential PET-OMAD-S 1.0, which only proposes structures (109 atoms): 419 s on 8 vCPUs (AMD EPYC).", "the choice of the next runs, with any further paths from the learned potential PET-MAD-S 1.6, 8 runs: 2 to 38 s each on 4 vCPUs (AMD EPYC, Intel Xeon).", "a r²SCAN single point in VASP, to screen a proposed structure, 15 runs (109 atoms): 393 to 670 s each on 16 vCPUs (AMD EPYC, Intel Xeon).", "a r²SCAN relaxation in VASP, with the guest's force constants, 3 runs (109 atoms): 987 to 7,904 s each on 32 vCPUs (AMD EPYC).", "a r²SCAN search for a saddle in VASP, with the guest's force constants and a descent to its ends, 8 runs (109 atoms): 1,570 to 8,867 s each on 32 vCPUs (AMD EPYC, Intel Xeon).", "a r²SCAN search for a saddle in VASP, from an elastic band, with the guest's force constants and a descent to its ends, 2 runs (109 atoms): 4,006 to 6,975 s each on 32 vCPUs (AMD EPYC).", "PBEsol single points in VASP, with and without spin, 2 runs (109 atoms): 859 to 1,190 s each on 16 vCPUs (AMD EPYC, Intel Xeon)."]}